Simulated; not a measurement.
{"series": "Reactions of IrHF5 in the gas: exchange at Ir–F", "what_changes": "the other molecule", "about": "These values are gathered from the members' own records, and the series may have further members that aren't given here. A pair of members is compared in the methods that have both. The methods disagree on it if two put it in opposite orders, each by more than any stated margin, and it's otherwise too close to tell if one is within that margin. Signs are counted likewise. A percentage is null where the mean size is within the margin. Agreement between methods doesn't show that they're right.", "quantities": [{"quantity": "the reaction's enthalpy at 298 K, in kJ/mol", "methods_and_checks": ["Single points in def2-TZVPD in PySCF, on ωB97X-D3(BJ) structures (or in a few cases ωB97X-V's) that the learned potential OrbMol-v2 proposed, with harmonic thermal terms. Each is one reaction of free molecules in the gas, which was listed by rule, and the pair may react faster in another way. Against measurements on small molecules, ωB97M-V missed three of our five marks. Its reaction enthalpies are off by 7 kJ/mol on average (8%) in 27 cases with no transition metal, which passed, and by 20 (24%) in 14 with one, which missed. Its 16 rates of abstraction are off threefold on average, which passed. Its 12 other rates are off twentyfold, and their changes between like cases by 106%, which missed. The worst are its only two of transition metals: Ti(NMe2)4 with NH3 is ten million times too slow, for no known reason, and Fe(CO)4 with H2, which changes spin, 20,000 times too fast. Its 20 activation energies are off by 7 kJ/mol (42%), which missed. In that order CCSD(T), which lacks that Ti case, is off by 6%, 16%, elevenfold, eightfold and 21%. Four more cases have no calculated rate. Nearly all the rates are of silanes and germanes, and none is of Mo, W, Ru, Rh or Ir, nor of an exchange between centres, a silylation, an addition to an oxo or a transfer of O."], "members": [{"member": "IrHF5 + AlH3 → IrH2F4 + AlH2F (IrHF5 as a quartet)", "note": "Its own record has doubts.", "ωB97M-V": -345.8, "PW6B95-D3(BJ)": -325.9, "PBE0-D3(BJ)": -312.6, "r²SCAN-D4": -266.3}, {"member": "IrHF5 + BH3 → IrH2F4 + BH2F (IrHF5 as a quartet)", "note": "Its own record has doubts.", "ωB97M-V": -307.6, "PW6B95-D3(BJ)": -291.3, "PBE0-D3(BJ)": -278.8, "r²SCAN-D4": -227.4}, {"member": "IrHF5 + H2 → IrH2F4 + HF (IrHF5 as a quartet)", "note": "Its own record has doubts.", "ωB97M-V": -169.1, "PW6B95-D3(BJ)": -147.9, "PBE0-D3(BJ)": -143.5, "r²SCAN-D4": -81.4}, {"member": "IrHF5 + SiH4 → IrH2F4 + SiH3F (IrHF5 as a quartet)", "note": "Its own record has doubts.", "ωB97M-V": -281.9, "PW6B95-D3(BJ)": -260.8, "PBE0-D3(BJ)": -247.2, "r²SCAN-D4": -199.2}], "agreement": {"margin": 4.0, "all methods": {"on_each_member's_sign": {"agree": 4, "disagree": 0}, "on_each_pair's_order": {"agree": 6, "disagree": 0}}, "PW6B95-D3(BJ) against ωB97M-V": {"on_each_member's_sign": {"agree": 4, "disagree": 0}, "on_each_pair's_order": {"agree": 6, "disagree": 0}, "mean_difference": 19.6, "mean_absolute_difference_as_percent_of_the_mean_size": 7.1, "mean_absolute_difference_in_changes_between_members_as_percent_of_their_mean_size": 2.9}, "PBE0-D3(BJ) against ωB97M-V": {"on_each_member's_sign": {"agree": 4, "disagree": 0}, "on_each_pair's_order": {"agree": 6, "disagree": 0}, "mean_difference": 30.6, "mean_absolute_difference_as_percent_of_the_mean_size": 11.1, "mean_absolute_difference_in_changes_between_members_as_percent_of_their_mean_size": 5.7}, "r²SCAN-D4 against ωB97M-V": {"on_each_member's_sign": {"agree": 4, "disagree": 0}, "on_each_pair's_order": {"agree": 6, "disagree": 0}, "mean_difference": 82.5, "mean_absolute_difference_as_percent_of_the_mean_size": 29.9, "mean_absolute_difference_in_changes_between_members_as_percent_of_their_mean_size": 4.9}}}]}